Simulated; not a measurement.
{"material": "Fm-3m Pd(110) on F-43m BAs(110)", "family": "metals on semiconductors and insulators", "design": {"substrate": "BAs", "film": "Pd", "fit": 1}, "method": "One abrupt interface between two stoichiometric slabs in vacuum, at 0 K, with the film strained to the substrate. Indices are on the axes of each space group's standard setting. Each crystal was relaxed beforehand in r²SCAN+rVV10 in VASP. The learned potential PET-MAD ranked its faces and endings, and with D3 chose the arrangement, and but for magnetic metals and some other magnets set the film's thinning and inner displacements and each slab's far face, which DFT holds as they are. r²SCAN+rVV10 in our DFT code (PAW, 480 eV, dipole correction) relaxed up to 6 Å on each side of the interface, and the same atoms of each slab alone, for up to three pairs of endings. The values are those of the pair with the highest work of separation less the cost of its two cuts, which is the potential's less what the bare slabs gain in DFT. Band edges are those of the unstrained bulk crystals in HSE06, plus any spin–orbit shift from r²SCAN in VASP, lined up by the atoms' potentials in each slab's middle, and followed to the interface along any field there.", "check_against_measurements": {"summary": "The barriers were compared with published measurements on 249 pairs, whatever face was measured and with a pair's two barriers related by its measured gap, and were 0.45 eV off for electrons and 0.53 for holes (root mean square), with the largest misses on wide gaps. Their differences between two substrates under one metal beat predicting none, though for electrons only narrowly without the gaps of over 5 eV, but those between two metals on one substrate didn't: they were 0.44 eV off against 0.38, though 70% of those measured at 0.2 eV or more had the right sign. The works were compared with those of 62 pairs, mostly from liquid drops on ceramics or glass and then raised by 28% (the median by which the solid metals' calculated surface energies exceed their liquids' measured surface tensions), and were 0.76 J/m² too high on average, most of all on nitrides, SiC and diamond, and their differences were worse than predicting none (1.04 against 0.54 J/m²). The dipole is unchecked. Where two metals' barriers were calculated to differ by 0.65 eV or more, the measured difference was typically a third of that, so a ranking of metals is the calculation's, and may not hold in real contacts. The 25 electron barriers that were calculated at 0.6 eV or less, with 1.5 eV or more for holes, were 0.5 eV too low on average. About a fifth of the library was added after this comparison: most of its magnets, ordered alloys and semimetals, every crystal of over 24 atoms, and those with Pr, Nd or a noble gas. Eleven electron barriers with those metals, seven of them Cr's, were then 0.77 eV off, or 0.43 without Cr on BN, which was 2.2 eV too low. Three more were stopped unfinished.", "properties": {"electron barrier": {"bar": "missed, with an error in a change of substrate of 0.63 eV, against a bar of 0.40 and 1.31 for predicting no change", "least_change_taken_as_resolved": "0.65 eV"}, "hole barrier": {"bar": "missed, with an error in a change of substrate of 0.80 eV, against a bar of 0.40 and 1.71 for predicting no change", "least_change_taken_as_resolved": "0.8 eV"}}, "failed": {"a barrier's change between two metals on one substrate": "an error of 0.44 eV, against a bar of 0.40 and 0.38 for predicting no change", "work of separation": "an error in a change of 1.04 J/m², against a bar of 0.45 and 0.54 for predicting no change"}}, "known_limit": "Against measurements of liquid metals on crystals with a gap, this method's works of separation did worse than predicting no change. They are those of ideal, clean faces, and can be many times the measured ones, above all on diamond, SiC and nitrides. Our DFT code often warns that a k-mesh, which is shifted off Γ, lacks the crystal's symmetry. For 107 bulk crystals with that warning, the HSE06 gaps were within 0.1 eV of VASP's. Its effect on the slabs is untested.", "warnings": ["Nothing tests how far the two crystals would react in time, or whether this interface could be grown. Other faces, endings or oxygen contents can give very different values."], "caution": "Some of these results are doubtful; see the notes after them.", "substrate": {"formula": "BAs", "space_group": "F-43m", "lattice_lengths_A": [4.78, 4.78, 4.78], "face": "(110)", "cells_in_the_ending": 1, "outer_planes_before_relaxing": "BAs, BAs at 1.7 Å", "on_the_relaxed_bare_face": "each element's outermost atom lies at a depth of 0.0 Å for As and 0.5 Å for B", "hse06_gap_eV": 1.75, "r2scan_rvv10_gap_without_spin_orbit_coupling_eV": 1.34, "spin_orbit_coupling_included": true, "bare_ionisation_energy_eV": 5.45, "bare_electron_affinity_eV": 3.69}, "film": {"formula": "Pd", "space_group": "Fm-3m", "lattice_lengths_A": [3.897, 3.897, 3.897], "face": "(110)", "cells_in_the_ending": 1, "outer_planes_before_relaxing": "Pd, Pd at 1.4 Å, Pd at 2.8 Å", "note": "The lattice lengths are the unstrained crystal's, and the bare levels the strained film's.", "bare_work_function_eV": 4.86}, "fit": "3 cells of Pd(110) on 2 of BAs(110), with [1-1-2] along [001], in 32.3 Å² and 83 atoms; the film is strained by +0.1% and +0.1% in the plane and +0.1% along its normal", "values": {"electron_barrier_eV": 1.45, "hole_barrier_eV": 0.31, "work_of_separation_J_per_m2": 2.75, "shortest_distance_across_A": 2.07, "interface_dipole_eV": -0.28}, "standard_errors": {}, "definitions": {"electron_barrier_eV": "The substrate's conduction edge less the Fermi level.", "hole_barrier_eV": "The Fermi level less the substrate's valence edge.", "work_of_separation_J_per_m2": "The energy to part the interface into two relaxed slabs, with the film still strained.", "shortest_distance_across_A": "The shortest distance between an atom of the substrate and one of the film.", "interface_dipole_eV": "How far joining raises the film's levels against the substrate's, from where a common vacuum level puts them."}, "search": ["the learned potential PET-MAD, with D3's dispersion, relaxed 32 placings, and has a work of separation of 2.89 J/m² for this one", "BAs ends, before relaxing and in one cell of its face, in BAs, BAs at 1.7 Å"], "other_endings": [], "bonding": "shortest distance across 2.07 Å (Pd–B, the film's atom first); contacts within 1.17 times their covalent radii and 0.7 Å of both atoms' shortest: Pd–B 6.2 per nm² at 2.07–2.11 Å, Pd–As 6.2 per nm² at 2.32–2.46 Å", "structure": {"cell_A": [[0.0, 4.78, 0.0], [-6.761, 0.0, 0.0], [0.0, 0.0, 48.0]], "symbols": "B As B As B As B As B As B As B As B As B As B As B As B As B As B As B As B As B As B As B As B As B As B As B As B As B As B As B As B As Pd Pd Pd Pd Pd Pd Pd Pd Pd Pd Pd Pd Pd Pd Pd Pd Pd Pd Pd Pd Pd Pd Pd Pd Pd Pd Pd", "substrate_atoms": 56, "positions_from_the_learned_potential_A": [[-1.69, 2.12, 7.12], [-3.38, 1.12, 6.59], [-3.38, 4.78, 8.42], [-1.69, 3.61, 8.43], [-1.69, 2.38, 10.14], [-3.38, 1.19, 10.12], [-3.38, 0.0, 11.81], [-1.69, 3.59, 11.81], [-1.69, 2.39, 13.5], [-3.38, 1.2, 13.5], [-3.38, 0.0, 15.19], [-1.69, 3.59, 15.19], [-1.69, 2.39, 16.88], [-3.38, 1.2, 16.88], [-3.38, 4.78, 18.57], [-1.69, 3.59, 18.57], [-1.69, 2.39, 20.26], [-3.38, 1.2, 20.26], [-3.38, 0.0, 21.95], [-1.69, 3.59, 21.95], [-1.69, 2.39, 23.64], [-3.38, 1.2, 23.64], [-3.38, 0.0, 25.33], [-1.7, 3.58, 25.32], [-1.67, 2.36, 27.0], [-3.4, 1.2, 27.04], [-3.41, 4.65, 28.59], [-1.65, 3.66, 28.61], [-5.07, 2.12, 7.12], [-0.0, 1.12, 6.59], [-0.0, 4.78, 8.42], [-5.07, 3.61, 8.43], [-5.07, 2.38, 10.14], [-6.76, 1.19, 10.12], [0.0, 0.0, 11.81], [-5.07, 3.59, 11.81], [-5.07, 2.39, 13.5], [0.0, 1.2, 13.5], [0.0, 0.0, 15.19], [-5.07, 3.59, 15.19], [-5.07, 2.39, 16.88], [0.0, 1.2, 16.88], [0.0, 4.78, 18.57], [-5.07, 3.59, 18.57], [-5.07, 2.39, 20.26], [0.0, 1.2, 20.26], [0.0, 0.0, 21.95], [-5.07, 3.59, 21.95], [-5.07, 2.39, 23.64], [0.0, 1.2, 23.64], [-0.0, 4.77, 25.31], [-5.07, 3.6, 25.33], [-5.07, 2.37, 26.97], [-6.75, 1.19, 26.99], [-6.71, 0.03, 28.69], [-5.22, 3.39, 28.79], [-1.68, 2.77, 41.41], [-1.68, 0.38, 40.14], [-1.68, 2.77, 38.73], [-1.69, 0.38, 37.36], [-1.69, 2.77, 36.02], [-1.68, 0.37, 34.65], [-1.68, 2.74, 33.31], [-1.64, 0.32, 31.9], [-1.71, 2.64, 30.67], [-3.93, 4.37, 41.41], [-3.93, 1.98, 40.14], [-3.94, 4.37, 38.73], [-3.94, 1.98, 37.36], [-3.94, 4.37, 36.02], [-3.95, 1.97, 34.65], [-3.93, 4.37, 33.28], [-3.96, 1.98, 31.92], [-3.88, 4.45, 30.55], [-6.19, 1.18, 41.41], [-6.19, 3.57, 40.14], [-6.19, 1.18, 38.73], [-6.19, 3.57, 37.36], [-6.19, 1.18, 36.02], [-6.19, 3.58, 34.62], [-6.19, 1.2, 33.23], [-6.18, 3.61, 31.83], [-6.16, 1.27, 30.3]], "relaxed_positions_A": [[-1.69, 2.12, 7.12], [-3.38, 1.12, 6.59], [-3.38, 4.78, 8.42], [-1.69, 3.61, 8.43], [-1.69, 2.38, 10.14], [-3.38, 1.19, 10.12], [-3.38, 0.0, 11.81], [-1.69, 3.59, 11.81], [-1.69, 2.39, 13.5], [-3.38, 1.2, 13.5], [-3.38, 0.0, 15.19], [-1.69, 3.59, 15.19], [-1.69, 2.39, 16.88], [-3.38, 1.2, 16.88], [-3.38, 4.78, 18.57], [-1.69, 3.59, 18.57], [-1.69, 2.39, 20.26], [-3.38, 1.2, 20.26], [-3.38, 0.0, 21.95], [-1.69, 3.59, 21.95], [-1.69, 2.39, 23.64], [-3.38, 1.2, 23.64], [-3.38, 0.0, 25.33], [-1.7, 3.58, 25.33], [-1.68, 2.36, 27.01], [-3.4, 1.2, 27.04], [-3.44, 4.62, 28.56], [-1.67, 3.66, 28.62], [-5.07, 2.12, 7.12], [-0.0, 1.12, 6.59], [-0.0, 4.78, 8.42], [-5.07, 3.61, 8.43], [-5.07, 2.38, 10.14], [-6.76, 1.19, 10.12], [0.0, 0.0, 11.81], [-5.07, 3.59, 11.81], [-5.07, 2.39, 13.5], [0.0, 1.2, 13.5], [0.0, 0.0, 15.19], [-5.07, 3.59, 15.19], [-5.07, 2.39, 16.88], [0.0, 1.2, 16.88], [0.0, 4.78, 18.57], [-5.07, 3.59, 18.57], [-5.07, 2.39, 20.26], [0.0, 1.2, 20.26], [0.0, 0.0, 21.95], [-5.07, 3.59, 21.95], [-5.07, 2.39, 23.64], [0.0, 1.2, 23.64], [-0.0, 4.77, 25.32], [-5.07, 3.59, 25.33], [-5.07, 2.37, 26.98], [-6.75, 1.19, 27.0], [-6.73, 0.03, 28.68], [-5.23, 3.42, 28.79], [-1.65, 2.78, 41.45], [-1.65, 0.39, 40.19], [-1.66, 2.78, 38.78], [-1.66, 0.39, 37.41], [-1.66, 2.78, 36.07], [-1.66, 0.39, 34.68], [-1.66, 2.77, 33.35], [-1.64, 0.35, 31.92], [-1.69, 2.69, 30.73], [-3.91, 4.37, 41.45], [-3.91, 1.98, 40.19], [-3.91, 4.38, 38.78], [-3.91, 1.99, 37.41], [-3.91, 4.37, 36.07], [-3.92, 1.98, 34.68], [-3.91, 4.38, 33.31], [-3.96, 1.99, 31.94], [-3.89, 4.46, 30.57], [-6.16, 1.19, 41.45], [-6.16, 3.58, 40.19], [-6.16, 1.19, 38.78], [-6.17, 3.58, 37.41], [-6.17, 1.19, 36.07], [-6.16, 3.58, 34.65], [-6.17, 1.21, 33.27], [-6.17, 3.62, 31.86], [-6.18, 1.24, 30.33]], "largest_force_eV_per_A": 0.015}, "notes_on_the_results": {"warnings": ["Alone, the slab of BAs has states deep in its gap, as a face that isn't fully reconstructed does. Its bare levels, the dipole and the work may therefore be far from a real surface's, and so may the line-up where the crystals hardly bond."]}, "run_times": ["structure search with the learned potential PET-MAD and D3 (83 atoms): 136 s on 16 vCPUs (AMD EPYC).", "r²SCAN+rVV10 potentials and edges of a bulk crystal in our DFT code (2 atoms): 4 s on 16 vCPUs (AMD EPYC).", "HSE06 band edges of a bulk crystal in our DFT code (2 atoms): 8 s on 16 vCPUs (Intel Xeon).", "r²SCAN+rVV10 relaxation of a slab in our DFT code, 3 runs (27 to 83 atoms): 53 to 380 s each on 16 vCPUs (AMD EPYC, Intel Xeon).", "r²SCAN+rVV10 single point of a slab in our DFT code, 3 runs (27 to 83 atoms): 54 to 199 s each on 16 vCPUs (AMD EPYC, Intel Xeon)."]}